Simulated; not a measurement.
{"formula": "Ba4Ga(CN2)N3", "space_group": "P2_1/c", "property": "orbital make-up of the electronic states", "method": {"name": "r²SCAN, with Löwdin's projections of the states", "program": "our DFT code", "known_error": "In our tests on 61 crystals, our DFT code and VASP agreed within 0.05 eV on a centre and 1 point on a share nine times in ten, but another choice of orbitals often changes a share by 10 to 60% of itself, and typically moves a centre by 0.1 eV, or by 0.3 for an early metal's d and 0.7 for a metal's p."}, "notes": ["Our DFT code projects the states on free atoms' orbitals, made orthogonal by Löwdin's method, and our own script averages over energy, so counts and shares are approximate.", "A shell's centre is the mean energy of the middle 80% of its filled states, over all its element's atoms, and its marks are the means around their 10% and 90% points. Its count includes its share of the bonds, so a formally empty shell has one too.", "Energies are from the valence-band top, and states are counted down to −12 eV, or −17 for Ba 5p and Ga 4s. A shell may have gaps between its marks, so its centre is a mean and needn't be a level. Weight in a distant band can pull a mark far out, and the centre too.", "The shares of the highest filled and the lowest empty state are means over any states that are degenerate with them. Those within 0.3 eV can differ, since a flatter band nearby can outweigh that state.", "The rest of the states lies in shells that aren't named, such as most elements' outer s, or in no orbital, as between the atoms. Most metals' empty p shells aren't projected on, so their neighbours' counts and shares take in part of that weight.", "The empty d shell of Ba is projected on for the shares, and not for the counts.", "The d shell of Ba is wide enough to take in part of the neighbours' states, so its weight in the filled states can be too high.", "These states are calculated without spin–orbit coupling, which would split Ba 5p.", "The remaining notes are on the crystal's structure and ground state.", "The gap in r²SCAN is typically 20 to 30% too narrow, by our tests."], "caution": "Some of these results are doubtful; see the notes after them.", "structure": {"cell": {"a": 14.067, "b": 7.936, "c": 7.853, "beta": 98.07}, "sites": [["Ba", "4e", 0.0362, 0.2512, 0.4946], ["Ba", "4e", 0.172, 0.5539, 0.782], ["Ba", "4e", 0.3308, 0.1645, 0.6602], ["Ba", "4e", 0.3595, 0.6781, 0.5155], ["Ga", "4e", 0.1493, 0.5209, 0.29], ["C", "4e", 0.4495, 0.0477, 0.298], ["N", "4e", 0.0143, 0.5202, 0.2675], ["N", "4e", 0.2209, 0.6474, 0.1454], ["N", "4e", 0.2231, 0.1317, 0.9455], ["N", "4e", 0.3765, 0.5017, 0.8534], ["N", "4e", 0.4836, 0.6015, 0.2712]], "relaxed_in": "r²SCAN", "starting_structure": "a guess, made by putting other elements into another crystal's structure, and relaxing or resizing it with learned potentials"}, "values": {"filled_shells": {"Ba 5p": {"electrons_per_atom": 5.9, "centre_eV": -12.65, "lower_mark_eV": -13.7, "upper_mark_eV": -11.2}, "Ga 4s": {"electrons_per_atom": 0.9, "centre_eV": -7.47, "lower_mark_eV": -14.8, "upper_mark_eV": -4.3}, "Ga 4p": {"electrons_per_atom": 1.3, "centre_eV": -2.92, "lower_mark_eV": -11.0, "upper_mark_eV": -1.7}, "C 2p": {"electrons_per_atom": 1.9, "centre_eV": -6.29, "lower_mark_eV": -6.6, "upper_mark_eV": -5.9}, "N 2p": {"electrons_per_atom": 4.3, "centre_eV": -2.31, "lower_mark_eV": -6.3, "upper_mark_eV": -0.5}}, "shares_within_0.3_eV_of_the_valence_band_top_percent": {"N 2p": 82, "Ba 5d": 10, "Ga 4p": 1, "the rest": 8}, "shares_within_0.3_eV_of_the_conduction_band_bottom_percent": {"Ba 5d": 64, "N 2p": 13, "Ga 4p": 12, "C 2p": 2, "the rest": 9}, "shares_of_the_highest_filled_state_percent": {"N 2p": 88, "Ba 5d": 5, "the rest": 7}, "shares_of_the_lowest_empty_state_percent": {"Ba 5d": 61, "N 2p": 11, "Ga 4p": 8, "C 2p": 2, "the rest": 17}}, "ground_state": {"method": "r²SCAN", "program": "our DFT code", "energy_above_hull_meV_per_atom": 0, "magnetic_order": "none"}, "notes_on_the_results": {"notes": ["What a shell has below the lowest energy that is counted, as in the 2s bands of N, O and F, is left out, so its count can be short. That limit may run through a band here, so the marks and centres of Ga 4p may depend on it.", "The highest energy at which Ba 5p holds most of the states is −11.44 eV, with no empty range between that and the next filled states."]}, "run_times": {"this_property": ["Our DFT code, r²SCAN single point with density of states, 2 runs (44 atoms, 48 k-points, 196-point k-mesh for the density of states): 2.7 to 3.0 min each on 16 vCPUs (AMD EPYC).", "Of these, the runs added for the analysis of the shells (methods run: r²SCAN) used 44 vCPU-minutes.", "Of these, the runs added for the analysis of the band edges (methods run: r²SCAN) used 49 vCPU-minutes.", "A calculation may also rest on runs that weren't added for it."]}}